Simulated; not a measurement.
{"material": "amorphous Al₆₆Si₂₅Sc₉ oxide", "family": "silicate, aluminate and oxynitride glasses", "design": {"Al": 66, "Mg": 0, "Sr": 0, "La": 0, "Y": 0, "Sc": 9, "Ta": 0, "Ti": 0, "nitrogen": 0}, "nominal_atomic_percent": {"Al": 25.14, "Si": 9.52, "Sc": 3.43, "O": 61.91}, "method": "One small cell of this glass, which a learned potential quenched from the melt. r²SCAN in the DFT code relaxed the atoms without spin, in a cell whose volume the potential had set, and HSE06 was run on the result. A gap lies between a cell's highest filled and lowest empty levels at Γ, so tail and defect states count. The formation energy is from the elements' crystals and O₂ and N₂ molecules, with no correction. The quench is many orders of magnitude faster than any real melt's, and the glass has no hydrogen or pores, so a deposited film may be denser or lighter. This composition may crystallise or unmix when it is really melted.", "check_against_measurements": "None of these values has been checked against measurements.", "atoms_in_the_cell": {"Al": 21, "O": 50, "Sc": 3, "Si": 7}, "shows_crystalline_order": false, "formation_energy_ev_per_atom": -3.105, "r2scan_gap_ev": 4.35, "hse06_gap_ev": 5.404, "relaxation": {"converged": true, "steps": 7, "energy_change_ev": -0.116, "largest_force_left_ev_per_angstrom": 0.05}, "structure_from_the_learned_potential": {"cubic_cell_side_angstrom": 9.983, "positions_angstrom": {"Al": [[8.512, 6.102, 2.556], [1.392, 6.865, 4.387], [1.143, 3.769, 5.84], [2.356, 0.47, 1.057], [2.294, 1.39, 7.866], [8.678, 3.736, 0.079], [8.474, 2.271, 7.09], [4.16, 6.902, 3.887], [9.002, 5.304, 6.056], [0.472, 9.292, 9.53], [8.599, 7.689, 7.817], [5.492, 4.09, 3.189], [1.524, 7.233, 1.671], [3.347, 6.986, 7.011], [7.676, 1.854, 2.823], [6.389, 4.276, 7.674], [7.769, 1.265, 0.084], [6.828, 8.914, 2.999], [2.601, 2.679, 3.196], [8.196, 8.271, 0.505], [0.097, 5.892, 9.458]], "O": [[6.894, 0.415, 2.09], [6.104, 0.397, 5.569], [9.455, 3.575, 6.39], [5.069, 7.014, 7.482], [0.511, 4.032, 9.562], [1.519, 2.689, 4.577], [7.256, 5.467, 6.711], [1.505, 0.608, 6.479], [4.154, 2.986, 3.952], [4.871, 4.124, 1.503], [3.992, 1.103, 8.002], [7.247, 7.763, 9.056], [7.974, 9.039, 4.284], [0.261, 6.797, 2.849], [6.9, 5.187, 2.156], [2.575, 5.599, 7.697], [9.939, 8.906, 7.768], [8.598, 2.361, 8.837], [4.693, 4.023, 7.329], [8.666, 0.731, 6.291], [5.19, 5.509, 4.26], [8.281, 5.91, 4.414], [0.787, 5.45, 5.347], [1.499, 0.8, 9.367], [1.603, 8.846, 0.951], [1.727, 5.964, 0.433], [7.698, 7.689, 2.015], [5.357, 6.377, 0.117], [2.721, 7.033, 2.92], [8.074, 2.584, 1.259], [3.101, 6.946, 5.292], [3.967, 0.839, 0.663], [1.988, 3.697, 1.929], [8.94, 5.384, 0.824], [8.858, 9.864, 0.179], [9.157, 1.493, 3.581], [6.292, 0.973, 9.275], [6.642, 2.864, 3.832], [5.496, 8.029, 3.767], [9.706, 7.606, 9.838], [6.854, 2.838, 6.802], [6.843, 4.378, 9.448], [7.525, 8.252, 6.548], [4.821, 8.828, 9.321], [0.858, 8.459, 5.177], [2.078, 1.025, 2.701], [2.195, 3.092, 7.183], [9.446, 6.136, 7.741], [2.41, 8.357, 7.507], [3.109, 3.79, 9.504]], "Sc": [[6.652, 6.723, 5.219], [5.478, 2.243, 5.44], [0.703, 0.809, 4.34]], "Si": [[4.778, 0.496, 9.305], [7.557, 9.686, 5.694], [3.224, 4.169, 7.934], [5.995, 5.018, 0.785], [1.899, 4.297, 0.473], [5.594, 7.494, 8.94], [1.201, 8.994, 6.682]]}}, "structure_relaxed_by_dft": {"cubic_cell_side_angstrom": 9.983, "positions_angstrom": {"Al": [[8.506, 6.118, 2.543], [1.415, 6.856, 4.39], [1.126, 3.737, 5.835], [2.371, 0.454, 1.046], [2.302, 1.393, 7.859], [8.661, 3.741, 0.09], [8.451, 2.258, 7.119], [4.187, 6.924, 3.887], [8.998, 5.288, 6.046], [0.467, 9.314, 9.512], [8.632, 7.708, 7.834], [5.443, 4.062, 3.205], [1.543, 7.225, 1.684], [3.36, 6.997, 7.017], [7.655, 1.872, 2.837], [6.376, 4.247, 7.702], [7.727, 1.26, 0.147], [6.856, 8.937, 3.009], [2.579, 2.655, 3.19], [8.19, 8.278, 0.488], [0.098, 5.896, 9.437]], "O": [[6.913, 0.431, 2.064], [6.135, 0.376, 5.53], [9.446, 3.558, 6.41], [5.08, 7.007, 7.483], [0.491, 4.038, 9.554], [1.508, 2.652, 4.58], [7.257, 5.407, 6.711], [1.528, 0.619, 6.461], [4.127, 2.969, 3.948], [4.887, 4.107, 1.509], [3.994, 1.083, 7.993], [7.227, 7.784, 9.042], [8.061, 9.124, 4.242], [0.268, 6.79, 2.851], [6.911, 5.202, 2.172], [2.564, 5.626, 7.72], [9.967, 8.94, 7.743], [8.583, 2.349, 8.867], [4.678, 4.059, 7.374], [8.676, 0.748, 6.28], [5.193, 5.505, 4.252], [8.271, 5.932, 4.427], [0.791, 5.419, 5.334], [1.509, 0.813, 9.371], [1.587, 8.832, 0.93], [1.701, 5.966, 0.433], [7.708, 7.71, 2.008], [5.353, 6.368, 0.129], [2.738, 7.042, 2.928], [8.041, 2.612, 1.28], [3.121, 6.938, 5.299], [3.98, 0.851, 0.666], [1.95, 3.711, 1.942], [8.948, 5.409, 0.81], [8.856, 9.875, 0.186], [9.167, 1.564, 3.55], [6.298, 0.949, 9.253], [6.623, 2.863, 3.861], [5.559, 8.02, 3.81], [9.668, 7.622, 9.743], [6.817, 2.792, 6.835], [6.849, 4.372, 9.465], [7.588, 8.243, 6.512], [4.789, 8.818, 9.329], [0.893, 8.455, 5.174], [2.051, 1.012, 2.679], [2.202, 3.109, 7.187], [9.457, 6.138, 7.709], [2.431, 8.373, 7.504], [3.079, 3.78, 9.52]], "Sc": [[6.625, 6.659, 5.252], [5.488, 2.189, 5.444], [0.637, 0.799, 4.306]], "Si": [[4.779, 0.489, 9.299], [7.602, 9.681, 5.672], [3.204, 4.195, 7.962], [6.008, 5.016, 0.809], [1.866, 4.293, 0.483], [5.579, 7.492, 8.95], [1.236, 9.011, 6.661]]}}, "run_times": ["a learned potential's quench at 7 K/ps in LAMMPS, 4 melts to a run, 4 runs (399 atoms): 3,698 to 4,559 s each on 4 vCPUs (AMD EPYC).", "a learned potential's quench of 6 small cells in LAMMPS (79 atoms): 284 s on 4 vCPUs (AMD EPYC).", "r²SCAN relaxation, 6 runs (79 to 81 atoms): 20 to 31 s each on 16 vCPUs (AMD EPYC).", "r²SCAN single point, 6 runs (79 to 81 atoms): 6 to 9 s each on 16 vCPUs (AMD EPYC, Intel Xeon).", "HSE06 single point, 6 runs (79 to 81 atoms): 11 to 20 s each on 16 vCPUs (AMD EPYC)."]}